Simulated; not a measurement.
{"material": "Fm-3m MgS(100) on Cmc2₁ SrBi₂Ta₂O₉(100)", "family": "junctions of semiconductors and insulators", "design": {"substrate": "SrBi2Ta2O9", "film": "MgS", "fit": 1}, "method": "One abrupt interface between two stoichiometric slabs in vacuum, at 0 K, with the film strained to the substrate. Indices are on the axes of each space group's standard setting. Each crystal was relaxed beforehand in r²SCAN+rVV10 in VASP. The learned potential PET-MAD ranked its faces and endings, and with D3 chose the arrangement, and but for magnetic metals and some other magnets set the film's thinning and inner displacements and each slab's far face, which DFT holds as they are. r²SCAN+rVV10 in our DFT code (PAW, 480 eV, dipole correction) relaxed up to 6 Å on each side of the interface, and the same atoms of each slab alone, for up to three pairs of endings. The values are those of the pair with the highest work of separation less the cost of its two cuts, which is the potential's less what the bare slabs gain in DFT. Band edges are those of the unstrained bulk crystals in HSE06, plus any spin–orbit shift from r²SCAN in VASP, lined up by the atoms' potentials in each slab's middle, and followed to the interface along any field there.", "check_against_measurements": {"summary": "The valence offsets were compared with published measurements on 103 pairs, whatever face was measured, and the conduction offsets on 40, many of them derived from measured gaps. They were 0.91 and 0.93 eV off (root mean square). Half of the valence offsets were within 0.38 eV, but 19 missed by over 1 eV, and the worst by 3.9 eV. Sorted afterwards, those with a face that is said to be made neutral by a partly filled plane, or with a warning of a field, did no better than predicting no change, and those with a gap of over 6 eV were about 1.2 eV off. The work and the dipole are unchecked. About a fifth of the library was added after this comparison: most of its magnets, ordered alloys and semimetals, every crystal of over 24 atoms, and those with Pr, Nd or a noble gas.", "properties": {"valence offset": {"bar": "missed, with a mean error in a change of 0.92 eV, against a bar of 0.35 and 1.76 for predicting no change", "least_change_taken_as_resolved": "0.95 eV"}, "conduction offset": {"bar": "missed, with a mean error in a change of 0.70 eV, against a bar of 0.35 and 1.42 for predicting no change", "least_change_taken_as_resolved": "0.95 eV"}}}, "known_limit": "Our DFT code often warns that a k-mesh, which is shifted off Γ, lacks the crystal's symmetry. For 107 bulk crystals with that warning, the HSE06 gaps were within 0.1 eV of VASP's. Its effect on the slabs is untested.", "warnings": ["Only those faces of SrBi₂Ta₂O₉ that have small cells were tried, so it may have one of lower energy.", "Nothing tests how far the two crystals would react in time, or whether this interface could be grown. Other faces, endings or oxygen contents can give very different values."], "caution": "Some of these results are doubtful; see the notes after them.", "substrate": {"formula": "SrBi2Ta2O9", "space_group": "Cmc2_1", "lattice_lengths_A": [24.755, 5.533, 5.518], "face": "(100)", "cells_in_the_ending": 1, "outer_planes_before_relaxing": "O₂, Bi₂ at 1.3 Å, O₂ at 2.3 Å (the cut goes through a plane of O₄, and leaves it partly filled, with O₂)", "on_the_relaxed_bare_face": "each element's outermost atom lies at a depth of 0.0 Å for O, 0.1 Å for Bi, 4.1 Å for Ta and 6.2 Å for Sr", "hse06_gap_eV": 3.74, "r2scan_rvv10_gap_without_spin_orbit_coupling_eV": 2.9, "spin_orbit_coupling_included": true, "bare_ionisation_energy_eV": 6.7, "bare_electron_affinity_eV": 2.97}, "film": {"formula": "MgS", "space_group": "Fm-3m", "lattice_lengths_A": [5.18, 5.18, 5.18], "face": "(100)", "cells_in_the_ending": 1, "outer_planes_before_relaxing": "MgS, MgS at 2.6 Å", "on_the_relaxed_bare_face": "each element's outermost atom lies at a depth of 0.0 Å for S and 0.2 Å for Mg", "note": "The lattice lengths are the unstrained crystal's, and the bare levels the strained film's.", "hse06_gap_eV": 3.83, "r2scan_rvv10_gap_without_spin_orbit_coupling_eV": 3.46, "spin_orbit_coupling_included": false, "bare_ionisation_energy_eV": 6.02, "bare_electron_affinity_eV": 2.18}, "fit": "5 cells of MgS(100) on 2 of SrBi₂Ta₂O₉(100), with [031] along [01-1], in 61.1 Å² and 182 atoms; the film is strained by −4.5% and −4.7% in the plane and +3.1% along its normal", "values": {"valence_offset_eV": 1.35, "conduction_offset_eV": 1.45, "work_of_separation_J_per_m2": 1.09, "shortest_distance_across_A": 2.03, "interface_dipole_eV": 0.67, "alignment": "staggered (type II), with the lower conduction edge in SrBi₂Ta₂O₉ and the higher valence edge in MgS"}, "standard_errors": {}, "definitions": {"valence_offset_eV": "The film's valence edge less the substrate's.", "conduction_offset_eV": "The film's conduction edge less the substrate's.", "work_of_separation_J_per_m2": "The energy to part the interface into two relaxed slabs, with the film still strained.", "shortest_distance_across_A": "The shortest distance between an atom of the substrate and one of the film.", "interface_dipole_eV": "How far joining raises the film's levels against the substrate's, from where a common vacuum level puts them."}, "search": ["the learned potential PET-MAD, with D3's dispersion, relaxed 32 placings, and has a work of separation of 1.19 J/m² for this one", "SrBi₂Ta₂O₉ ends, before relaxing and in one cell of its face, in O₂, Bi₂ at 1.3 Å, O₂ at 2.3 Å (the cut goes through a plane of O₄, and leaves it partly filled, with O₂)", "MgS ends, before relaxing and in one cell of its face, in MgS, MgS at 2.6 Å"], "other_endings": [], "bonding": "shortest distance across 2.03 Å (Mg–O, the film's atom first); contacts within 1.17 times their covalent radii and 0.7 Å of both atoms' shortest: Mg–O 6.6 per nm² at 2.03–2.13 Å, S–Bi 1.6 per nm² at 2.62 Å", "structure": {"cell_A": [[5.518, 5.533, 0.0], [-5.518, 5.533, 0.0], [0.0, 0.0, 57.6]], "symbols": "O O Bi Bi O O Ta Ta O O O O Sr Sr O O O O O O Ta Ta O O Bi Bi O O O O Bi Bi O O Ta Ta O O O O Sr Sr O O O O Ta Ta O O O O Bi Bi O O O O Bi Bi O O Ta Ta O O O O Sr Sr O O O O O O Ta Ta O O Bi Bi O O O O Bi Bi O O Ta Ta O O O O Sr Sr O O O O Ta Ta O O O O Bi Bi O O Mg S Mg S Mg S Mg S Mg S Mg S Mg S Mg S Mg S Mg S Mg S Mg S Mg S Mg S Mg S Mg S Mg S Mg S Mg S Mg S Mg S Mg S Mg S Mg S Mg S Mg S Mg S Mg S Mg S Mg S Mg S Mg S Mg S Mg S Mg S", "substrate_atoms": 112, "positions_from_the_learned_potential_A": [[-4.12, 5.88, 7.24], [4.15, 5.21, 7.24], [-0.22, 6.48, 8.35], [2.54, 4.6, 8.34], [-2.65, 6.31, 9.65], [0.11, 4.76, 9.65], [-2.68, 6.89, 11.45], [0.07, 4.18, 11.45], [-1.22, 8.24, 11.39], [1.53, 2.82, 11.39], [-4.07, 5.57, 11.91], [4.2, 5.49, 11.91], [2.79, 4.14, 13.53], [0.03, 1.39, 13.53], [0.13, 3.92, 13.53], [-2.63, 7.14, 13.53], [4.17, 5.45, 15.24], [-4.11, 5.62, 15.24], [1.6, 2.88, 15.63], [-1.15, 8.18, 15.63], [0.07, 4.16, 15.63], [-2.69, 6.91, 15.63], [0.15, 4.5, 17.48], [-2.61, 6.57, 17.48], [2.55, 4.32, 18.47], [-0.21, 6.75, 18.47], [1.3, 2.82, 19.68], [-1.46, 8.25, 19.68], [4.06, 5.48, 19.75], [-4.22, 5.59, 19.75], [-0.21, 9.52, 20.96], [-2.97, 7.08, 20.96], [2.91, 3.8, 21.95], [0.15, 1.73, 21.95], [2.83, 4.14, 23.8], [0.07, 1.39, 23.8], [4.36, 5.42, 23.8], [-3.91, 5.65, 23.8], [1.41, 2.85, 24.19], [-1.35, 8.22, 24.19], [-2.73, 6.91, 25.9], [0.03, 4.16, 25.9], [0.13, 1.16, 25.9], [2.89, 4.38, 25.9], [-1.33, 8.26, 27.59], [1.43, 2.81, 27.58], [0.08, 1.38, 28.0], [2.83, 4.13, 28.0], [-3.98, 5.58, 27.97], [4.29, 5.48, 28.01], [0.13, 1.76, 29.85], [2.73, 3.76, 29.84], [-2.46, 5.43, 31.7], [-0.85, 8.48, 31.42], [-0.57, 6.46, 32.14], [-3.4, 7.49, 32.13], [1.39, 5.88, 7.24], [-1.36, 5.21, 7.24], [-0.22, 0.95, 8.35], [-2.98, 4.6, 8.34], [2.87, 6.31, 9.65], [0.11, 10.29, 9.65], [2.83, 6.89, 11.45], [0.07, 9.71, 11.45], [-1.22, 2.71, 11.39], [1.53, 8.35, 11.39], [1.44, 5.57, 11.91], [-1.31, 5.49, 11.91], [-2.73, 4.14, 13.53], [0.03, 6.92, 13.53], [0.13, 9.46, 13.53], [2.89, 7.14, 13.53], [-1.35, 5.45, 15.24], [1.41, 5.62, 15.24], [1.6, 8.42, 15.63], [-1.15, 2.65, 15.63], [0.07, 9.69, 15.63], [2.83, 6.91, 15.63], [0.15, 10.03, 17.48], [2.91, 6.57, 17.48], [-2.97, 4.32, 18.47], [-0.21, 1.22, 18.47], [1.3, 8.35, 19.68], [-1.46, 2.71, 19.68], [-1.46, 5.48, 19.75], [1.3, 5.59, 19.75], [-0.21, 3.98, 20.96], [2.55, 7.08, 20.96], [-2.61, 3.8, 21.95], [0.15, 7.27, 21.95], [-2.69, 4.14, 23.8], [0.07, 6.93, 23.8], [-1.15, 5.42, 23.8], [1.6, 5.65, 23.8], [1.41, 8.38, 24.19], [-1.35, 2.68, 24.19], [2.79, 6.91, 25.9], [0.03, 9.69, 25.9], [0.13, 6.69, 25.9], [-2.63, 4.38, 25.9], [-1.31, 2.72, 27.56], [1.45, 8.34, 27.51], [0.09, 6.95, 27.98], [-2.68, 4.12, 27.95], [1.53, 5.6, 27.99], [-1.23, 5.49, 28.03], [0.2, 7.48, 29.79], [-2.7, 3.63, 29.77], [2.55, 7.65, 31.26], [0.86, 3.3, 31.12], [-1.39, 3.22, 32.14], [1.17, 9.11, 32.08], [0.93, 9.6, 50.14], [-0.17, 0.75, 50.36], [-0.17, 0.75, 47.69], [-3.48, 7.39, 47.59], [-1.27, 2.96, 44.95], [-0.17, 0.75, 44.95], [-0.17, 0.75, 42.28], [3.14, 5.18, 42.28], [-1.27, 2.96, 39.61], [-0.17, 0.75, 39.61], [-0.15, 0.75, 36.84], [-1.28, 2.96, 36.91], [-1.24, 2.93, 34.14], [-0.19, 0.68, 34.18], [-1.27, 2.96, 50.14], [-2.38, 5.17, 50.36], [-2.38, 5.18, 47.69], [-0.17, 6.28, 47.59], [-3.48, 7.39, 44.95], [-2.38, 5.18, 44.95], [-2.38, 5.18, 42.28], [0.93, 9.6, 42.28], [-3.48, 7.39, 39.61], [-2.38, 5.18, 39.61], [-2.38, 5.18, 37.05], [-3.48, 7.39, 36.93], [-3.55, 7.45, 34.17], [-2.44, 5.19, 34.31], [-0.17, 6.28, 50.14], [-1.27, 8.49, 50.36], [-1.28, 8.49, 47.69], [0.93, 9.6, 47.59], [3.14, 5.18, 44.95], [-1.27, 8.5, 44.95], [-1.27, 8.5, 42.28], [-3.48, 7.39, 42.28], [3.14, 5.18, 39.61], [-1.27, 8.5, 39.61], [-1.26, 8.48, 36.98], [3.14, 5.17, 37.05], [3.16, 5.17, 34.6], [-1.29, 8.53, 34.36], [3.14, 5.17, 50.14], [2.04, 7.39, 50.36], [2.04, 7.39, 47.69], [-1.28, 2.96, 47.59], [0.93, 9.6, 44.95], [2.04, 7.39, 44.95], [2.04, 7.39, 42.28], [-0.17, 6.28, 42.28], [0.93, 9.6, 39.61], [2.04, 7.39, 39.61], [2.03, 7.4, 36.95], [0.94, 9.6, 36.94], [0.94, 9.52, 34.14], [2.08, 7.32, 34.31], [-3.48, 7.39, 50.14], [0.94, 4.07, 50.36], [0.93, 4.07, 47.69], [3.14, 5.17, 47.59], [-0.17, 6.28, 44.95], [0.93, 4.07, 44.95], [0.93, 4.07, 42.28], [-1.27, 2.96, 42.28], [-0.17, 6.28, 39.61], [0.93, 4.07, 39.61], [0.91, 4.06, 36.92], [-0.18, 6.27, 36.93], [-0.17, 6.31, 34.12], [0.94, 4.13, 34.23]], "relaxed_positions_A": [[-4.12, 5.88, 7.24], [4.15, 5.21, 7.24], [-0.22, 6.48, 8.35], [2.54, 4.6, 8.34], [-2.65, 6.31, 9.65], [0.11, 4.76, 9.65], [-2.68, 6.89, 11.45], [0.07, 4.18, 11.45], [-1.22, 8.24, 11.39], [1.53, 2.82, 11.39], [-4.07, 5.57, 11.91], [4.2, 5.49, 11.91], [2.79, 4.14, 13.53], [0.03, 1.39, 13.53], [0.13, 3.92, 13.53], [-2.63, 7.14, 13.53], [4.17, 5.45, 15.24], [-4.11, 5.62, 15.24], [1.6, 2.88, 15.63], [-1.15, 8.18, 15.63], [0.07, 4.16, 15.63], [-2.69, 6.91, 15.63], [0.15, 4.5, 17.48], [-2.61, 6.57, 17.48], [2.55, 4.32, 18.47], [-0.21, 6.75, 18.47], [1.3, 2.82, 19.68], [-1.46, 8.25, 19.68], [4.06, 5.48, 19.75], [-4.22, 5.59, 19.75], [-0.21, 9.52, 20.96], [-2.97, 7.08, 20.96], [2.91, 3.8, 21.95], [0.15, 1.73, 21.95], [2.83, 4.14, 23.8], [0.07, 1.39, 23.8], [4.36, 5.42, 23.8], [-3.91, 5.65, 23.8], [1.41, 2.85, 24.19], [-1.35, 8.22, 24.19], [-2.73, 6.91, 25.9], [0.03, 4.16, 25.9], [0.13, 1.16, 25.9], [2.89, 4.38, 25.9], [-1.33, 8.26, 27.6], [1.43, 2.81, 27.58], [0.08, 1.38, 28.0], [2.83, 4.13, 28.0], [-3.98, 5.58, 27.97], [4.29, 5.48, 28.01], [0.12, 1.76, 29.86], [2.72, 3.75, 29.84], [-2.44, 5.42, 31.7], [-0.83, 8.48, 31.42], [-0.57, 6.47, 32.14], [-3.39, 7.49, 32.11], [1.39, 5.88, 7.24], [-1.36, 5.21, 7.24], [-0.22, 0.95, 8.35], [-2.98, 4.6, 8.34], [2.87, 6.31, 9.65], [0.11, 10.29, 9.65], [2.83, 6.89, 11.45], [0.07, 9.71, 11.45], [-1.22, 2.71, 11.39], [1.53, 8.35, 11.39], [1.44, 5.57, 11.91], [-1.31, 5.49, 11.91], [-2.73, 4.14, 13.53], [0.03, 6.92, 13.53], [0.13, 9.46, 13.53], [2.89, 7.14, 13.53], [-1.35, 5.45, 15.24], [1.41, 5.62, 15.24], [1.6, 8.42, 15.63], [-1.15, 2.65, 15.63], [0.07, 9.69, 15.63], [2.83, 6.91, 15.63], [0.15, 10.03, 17.48], [2.91, 6.57, 17.48], [-2.97, 4.32, 18.47], [-0.21, 1.22, 18.47], [1.3, 8.35, 19.68], [-1.46, 2.71, 19.68], [-1.46, 5.48, 19.75], [1.3, 5.59, 19.75], [-0.21, 3.98, 20.96], [2.55, 7.08, 20.96], [-2.61, 3.8, 21.95], [0.15, 7.27, 21.95], [-2.69, 4.14, 23.8], [0.07, 6.93, 23.8], [-1.15, 5.42, 23.8], [1.6, 5.65, 23.8], [1.41, 8.38, 24.19], [-1.35, 2.68, 24.19], [2.79, 6.91, 25.9], [0.03, 9.69, 25.9], [0.13, 6.69, 25.9], [-2.63, 4.38, 25.9], [-1.31, 2.72, 27.56], [1.45, 8.34, 27.51], [0.09, 6.95, 27.99], [-2.68, 4.13, 27.95], [1.53, 5.6, 27.99], [-1.23, 5.49, 28.04], [0.23, 7.48, 29.8], [-2.69, 3.64, 29.77], [2.55, 7.65, 31.24], [0.86, 3.3, 31.11], [-1.41, 3.24, 32.14], [1.18, 9.11, 32.07], [0.93, 9.6, 50.17], [-0.17, 0.75, 50.39], [-0.17, 0.75, 47.72], [-3.48, 7.39, 47.61], [-1.27, 2.97, 44.98], [-0.17, 0.75, 44.98], [-0.17, 0.75, 42.31], [3.14, 5.18, 42.31], [-1.27, 2.97, 39.64], [-0.17, 0.75, 39.64], [-0.15, 0.76, 36.85], [-1.28, 2.97, 36.91], [-1.24, 2.95, 34.15], [-0.2, 0.69, 34.16], [-1.27, 2.96, 50.17], [-2.38, 5.18, 50.39], [-2.38, 5.18, 47.72], [-0.17, 6.28, 47.61], [-3.48, 7.39, 44.98], [-2.38, 5.18, 44.98], [-2.38, 5.18, 42.31], [0.93, 9.61, 42.31], [-3.48, 7.39, 39.64], [-2.38, 5.18, 39.64], [-2.38, 5.19, 37.07], [-3.48, 7.4, 36.93], [-3.55, 7.46, 34.15], [-2.44, 5.21, 34.31], [-0.17, 6.28, 50.17], [-1.27, 8.5, 50.39], [-1.28, 8.5, 47.72], [0.93, 9.6, 47.61], [3.14, 5.18, 44.98], [-1.27, 8.5, 44.98], [-1.27, 8.5, 42.31], [-3.48, 7.39, 42.31], [3.14, 5.18, 39.64], [-1.27, 8.5, 39.64], [-1.26, 8.49, 37.0], [3.14, 5.18, 37.06], [3.16, 5.18, 34.6], [-1.29, 8.54, 34.36], [3.14, 5.18, 50.17], [2.04, 7.39, 50.39], [2.03, 7.39, 47.72], [-1.28, 2.96, 47.61], [0.93, 9.61, 44.98], [2.04, 7.39, 44.98], [2.04, 7.39, 42.31], [-0.17, 6.29, 42.31], [0.93, 9.61, 39.64], [2.04, 7.39, 39.64], [2.03, 7.4, 36.96], [0.94, 9.61, 36.95], [0.94, 9.53, 34.14], [2.07, 7.32, 34.31], [-3.48, 7.39, 50.17], [0.93, 4.07, 50.39], [0.93, 4.07, 47.72], [3.14, 5.18, 47.61], [-0.17, 6.29, 44.98], [0.93, 4.07, 44.98], [0.93, 4.07, 42.31], [-1.27, 2.97, 42.31], [-0.17, 6.29, 39.64], [0.93, 4.07, 39.64], [0.92, 4.07, 36.94], [-0.18, 6.28, 36.94], [-0.17, 6.32, 34.12], [0.95, 4.14, 34.22]], "largest_force_eV_per_A": 0.008}, "notes_on_the_results": {"warnings": ["SrBi₂Ta₂O₉'s bare levels, and so the dipole, are those of its partly filled plane, and may be far from a real surface's. So may the line-up, where the crystals hardly bond.", "The joined cell has rearranged, moving an atom of O in SrBi₂Ta₂O₉ by 2.0 Å, and another search could end elsewhere.", "Alone, the slab of SrBi₂Ta₂O₉ has rearranged, moving an atom of O by 2.9 Å. Its bare levels are that slab's, and the work is measured against it."]}, "run_times": ["structure search with the learned potential PET-MAD and D3 (182 atoms): 477 s on 16 vCPUs (Intel Xeon).", "r²SCAN+rVV10 potentials and edges of a bulk crystal in our DFT code, 2 runs (2 to 28 atoms): 3 to 16 s each on 16 vCPUs (AMD EPYC).", "HSE06 band edges of a bulk crystal in our DFT code (28 atoms): 33 s on 60 vCPUs (AMD EPYC).", "HSE06 band edges of a bulk crystal in our DFT code (2 atoms): 4 s on 16 vCPUs (AMD EPYC).", "r²SCAN+rVV10 relaxation of a slab in our DFT code, 3 runs (70 to 182 atoms): 41 to 618 s each on 16 vCPUs (Intel Xeon).", "r²SCAN+rVV10 single point of a slab in our DFT code, 3 runs (70 to 182 atoms): 40 to 658 s each on 16 vCPUs (Intel Xeon)."]}